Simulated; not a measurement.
{"material": "P2₁/m Ta₂Se₃(10-1) on P4₂/nmc HfO₂(100)", "family": "metals on semiconductors and insulators", "design": {"substrate": "HfO2 P4_2/nmc", "film": "Ta2Se3", "fit": 1}, "method": "One abrupt interface between two stoichiometric slabs in vacuum, at 0 K, with the film strained to the substrate. Indices are on the axes of each space group's standard setting. Each crystal was relaxed beforehand in r²SCAN+rVV10 in VASP. The learned potential PET-MAD ranked its faces and endings, and with D3 chose the arrangement, and but for magnetic metals and some other magnets set the film's thinning and inner displacements and each slab's far face, which DFT holds as they are. r²SCAN+rVV10 in our DFT code (PAW, 480 eV, dipole correction) relaxed up to 6 Å on each side of the interface, and the same atoms of each slab alone, for up to three pairs of endings. The values are those of the pair with the highest work of separation less the cost of its two cuts, which is the potential's less what the bare slabs gain in DFT. Band edges are those of the unstrained bulk crystals in HSE06, plus any spin–orbit shift from r²SCAN in VASP, lined up by the atoms' potentials in each slab's middle, and followed to the interface along any field there.", "check_against_measurements": {"summary": "The barriers were compared with published measurements on 249 pairs, whatever face was measured and with a pair's two barriers related by its measured gap, and were 0.45 eV off for electrons and 0.53 for holes (root mean square), with the largest misses on wide gaps. Their differences between two substrates under one metal beat predicting none, though for electrons only narrowly without the gaps of over 5 eV, but those between two metals on one substrate didn't: they were 0.44 eV off against 0.38, though 70% of those measured at 0.2 eV or more had the right sign. The works were compared with those of 62 pairs, mostly from liquid drops on ceramics or glass and then raised by 28% (the median by which the solid metals' calculated surface energies exceed their liquids' measured surface tensions), and were 0.76 J/m² too high on average, most of all on nitrides, SiC and diamond, and their differences were worse than predicting none (1.04 against 0.54 J/m²). The dipole is unchecked. Where two metals' barriers were calculated to differ by 0.65 eV or more, the measured difference was typically a third of that, so a ranking of metals is the calculation's, and may not hold in real contacts. The 25 electron barriers that were calculated at 0.6 eV or less, with 1.5 eV or more for holes, were 0.5 eV too low on average. About a fifth of the library was added after this comparison: most of its magnets, ordered alloys and semimetals, every crystal of over 24 atoms, and those with Pr, Nd or a noble gas. Eleven electron barriers with those metals, seven of them Cr's, were then 0.77 eV off, or 0.43 without Cr on BN, which was 2.2 eV too low. Three more were stopped unfinished.", "properties": {"electron barrier": {"bar": "missed, with an error in a change of substrate of 0.63 eV, against a bar of 0.40 and 1.31 for predicting no change", "least_change_taken_as_resolved": "0.65 eV"}, "hole barrier": {"bar": "missed, with an error in a change of substrate of 0.80 eV, against a bar of 0.40 and 1.71 for predicting no change", "least_change_taken_as_resolved": "0.8 eV"}}, "failed": {"a barrier's change between two metals on one substrate": "an error of 0.44 eV, against a bar of 0.40 and 0.38 for predicting no change", "work of separation": "an error in a change of 1.04 J/m², against a bar of 0.45 and 0.54 for predicting no change"}}, "known_limit": "Against measurements of liquid metals on crystals with a gap, this method's works of separation did worse than predicting no change. They are those of ideal, clean faces, and can be many times the measured ones, above all on diamond, SiC and nitrides.", "warnings": ["Nothing tests how far the two crystals would react in time, or whether this interface could be grown. Other faces, endings or oxygen contents can give very different values."], "substrate": {"formula": "HfO2", "space_group": "P4_2/nmc", "lattice_lengths_A": [3.564, 3.564, 5.152], "face": "(100)", "cells_in_the_ending": 1, "outer_planes_before_relaxing": "HfO₂, HfO₂ at 1.8 Å", "on_the_relaxed_bare_face": "each element's outermost atom lies at a depth of 0.0 Å for O and 0.3 Å for Hf", "hse06_gap_eV": 6.3, "r2scan_rvv10_gap_without_spin_orbit_coupling_eV": 5.16, "spin_orbit_coupling_included": true, "bare_ionisation_energy_eV": 7.18, "bare_electron_affinity_eV": 0.88}, "film": {"formula": "Ta2Se3", "space_group": "P2_1/m", "lattice_lengths_A": [6.552, 3.415, 9.216], "face": "(10-1)", "cells_in_the_ending": 1, "outer_planes_before_relaxing": "Se₂, Se at 0.5 Å, Ta at 0.8 Å, Ta₂ at 1.8 Å", "on_the_relaxed_bare_face": "each element's outermost atom lies at a depth of 0.0 Å for Se and 0.9 Å for Ta", "note": "The lattice lengths are the unstrained crystal's, and the bare levels the strained film's.", "bare_work_function_eV": 4.51}, "fit": "1 cell of Ta₂Se₃(10-1) on 2 of HfO₂(100), with [010] along [010], in 36.7 Å² and 86 atoms; the film is strained by +4.4% and +4.0% in the plane and −2.7% along its normal", "values": {"electron_barrier_eV": 1.9, "hole_barrier_eV": 4.4, "work_of_separation_J_per_m2": 0.72, "shortest_distance_across_A": 2.16, "interface_dipole_eV": 1.73}, "standard_errors": {}, "definitions": {"electron_barrier_eV": "The substrate's conduction edge less the Fermi level.", "hole_barrier_eV": "The Fermi level less the substrate's valence edge.", "work_of_separation_J_per_m2": "The energy to part the interface into two relaxed slabs, with the film still strained.", "shortest_distance_across_A": "The shortest distance between an atom of the substrate and one of the film.", "interface_dipole_eV": "How far joining raises the film's levels against the substrate's, from where a common vacuum level puts them."}, "search": ["the learned potential PET-MAD, with D3's dispersion, relaxed 32 placings, and has a work of separation of 0.92 J/m² for this one", "HfO₂ ends, before relaxing and in one cell of its face, in HfO₂, HfO₂ at 1.8 Å", "Ta₂Se₃ ends, before relaxing and in one cell of its face, in Se₂, Se at 0.5 Å, Ta at 0.8 Å, Ta₂ at 1.8 Å"], "other_endings": [], "bonding": "shortest distance across 2.16 Å (Ta–O, the film's atom first); contacts within 1.17 times their covalent radii and 0.7 Å of both atoms' shortest: Ta–O 2.7 per nm² at 2.16 Å, Se–Hf 5.4 per nm² at 2.74–3.44 Å", "structure": {"cell_A": [[3.564, 0.0, 0.0], [0.0, 10.305, 0.0], [0.0, 0.0, 43.2]], "symbols": "Hf O O Hf O O Hf O O Hf O O Hf O O Hf O O Hf O O Hf O O Hf O O Hf O O Hf O O Hf O O Hf O O Hf O O Hf O O Hf O O Hf O O Hf O O Hf O O Hf O O Hf O O Hf O O Se Se Se Ta Ta Ta Ta Se Se Se Se Se Se Ta Ta Ta Ta Se Se Se", "substrate_atoms": 66, "positions_from_the_learned_potential_A": [[3.56, 2.05, 7.04], [1.78, 0.91, 6.7], [1.78, 3.34, 6.77], [1.78, 9.83, 8.31], [0.0, 0.69, 8.56], [3.56, 3.31, 8.6], [0.0, 2.52, 10.54], [1.78, 1.57, 10.53], [1.78, 4.14, 10.37], [1.78, 0.0, 12.21], [0.0, 1.04, 12.21], [0.0, 3.61, 12.21], [0.0, 2.58, 13.99], [1.78, 1.54, 13.99], [1.78, 4.11, 13.99], [1.78, 0.0, 15.77], [0.0, 1.04, 15.77], [0.0, 3.61, 15.77], [0.0, 2.58, 17.56], [1.78, 1.54, 17.56], [1.78, 4.11, 17.56], [1.78, 0.0, 19.34], [0.0, 1.04, 19.34], [0.0, 3.61, 19.34], [0.0, 2.5, 21.02], [1.78, 1.53, 21.03], [1.78, 4.13, 21.14], [1.79, 10.09, 23.08], [0.0, 0.94, 22.85], [3.56, 3.57, 22.82], [0.01, 2.38, 24.43], [1.79, 1.27, 24.56], [1.78, 3.75, 24.66], [3.56, 7.2, 7.04], [1.78, 6.06, 6.7], [1.78, 8.49, 6.77], [1.78, 4.68, 8.31], [0.0, 5.85, 8.56], [3.56, 8.47, 8.6], [0.0, 7.67, 10.54], [1.78, 6.72, 10.53], [1.78, 9.29, 10.37], [1.78, 5.15, 12.21], [0.0, 6.19, 12.21], [0.0, 8.77, 12.21], [0.0, 7.73, 13.99], [1.78, 6.69, 13.99], [1.78, 9.27, 13.99], [1.78, 5.15, 15.77], [0.0, 6.19, 15.77], [0.0, 8.77, 15.77], [0.0, 7.73, 17.56], [1.78, 6.69, 17.56], [1.78, 9.27, 17.56], [1.78, 5.15, 19.34], [0.0, 6.19, 19.34], [0.0, 8.77, 19.34], [3.56, 7.76, 21.09], [1.78, 6.66, 21.38], [1.78, 9.23, 21.12], [1.78, 4.94, 23.02], [3.56, 6.04, 23.54], [0.0, 8.66, 22.94], [3.56, 7.65, 24.83], [1.77, 6.68, 25.8], [1.78, 8.83, 24.67], [1.77, 0.71, 36.37], [3.54, 7.63, 36.5], [1.76, 4.47, 36.14], [3.54, 2.64, 35.63], [3.55, 9.6, 34.88], [1.76, 7.03, 34.74], [1.77, 3.64, 33.63], [3.55, 1.73, 33.31], [1.76, 8.99, 33.15], [3.55, 5.71, 33.06], [1.76, 3.62, 30.74], [3.55, 0.24, 30.67], [1.77, 7.49, 30.3], [3.55, 5.64, 30.04], [3.54, 2.26, 29.12], [1.76, 10.03, 28.95], [1.77, 6.56, 27.88], [3.55, 4.64, 27.66], [1.75, 1.68, 27.37], [3.55, 8.68, 27.44]], "relaxed_positions_A": [[3.56, 2.05, 7.04], [1.78, 0.91, 6.7], [1.78, 3.34, 6.77], [1.78, 9.83, 8.31], [0.0, 0.69, 8.56], [3.56, 3.31, 8.6], [0.0, 2.52, 10.54], [1.78, 1.57, 10.53], [1.78, 4.14, 10.37], [1.78, 0.0, 12.21], [0.0, 1.04, 12.21], [0.0, 3.61, 12.21], [0.0, 2.58, 13.99], [1.78, 1.54, 13.99], [1.78, 4.11, 13.99], [1.78, 0.0, 15.77], [0.0, 1.04, 15.77], [0.0, 3.61, 15.77], [0.0, 2.58, 17.56], [1.78, 1.54, 17.56], [1.78, 4.11, 17.56], [1.78, 0.0, 19.34], [0.0, 1.04, 19.34], [0.0, 3.61, 19.34], [0.0, 2.51, 21.05], [1.78, 1.56, 20.98], [1.78, 4.15, 21.15], [1.78, 10.1, 23.07], [0.01, 0.97, 22.82], [3.57, 3.57, 22.83], [0.01, 2.39, 24.44], [1.79, 1.29, 24.52], [1.78, 3.77, 24.66], [3.56, 7.2, 7.04], [1.78, 6.06, 6.7], [1.78, 8.49, 6.77], [1.78, 4.68, 8.31], [0.0, 5.85, 8.56], [3.56, 8.47, 8.6], [0.0, 7.67, 10.54], [1.78, 6.72, 10.53], [1.78, 9.29, 10.37], [1.78, 5.15, 12.21], [0.0, 6.19, 12.21], [0.0, 8.77, 12.21], [0.0, 7.73, 13.99], [1.78, 6.69, 13.99], [1.78, 9.27, 13.99], [1.78, 5.15, 15.77], [0.0, 6.19, 15.77], [0.0, 8.77, 15.77], [0.0, 7.73, 17.56], [1.78, 6.69, 17.56], [1.78, 9.27, 17.56], [1.78, 5.15, 19.34], [0.0, 6.19, 19.34], [0.0, 8.77, 19.34], [3.56, 7.77, 21.11], [1.78, 6.69, 21.32], [1.78, 9.26, 21.11], [1.78, 4.96, 23.06], [3.56, 6.06, 23.46], [-0.0, 8.68, 22.93], [3.56, 7.66, 24.83], [1.76, 6.7, 25.68], [1.77, 8.89, 24.65], [1.74, 0.72, 36.34], [3.51, 7.64, 36.46], [1.73, 4.48, 36.11], [3.51, 2.65, 35.59], [3.51, 9.61, 34.84], [1.73, 7.04, 34.71], [1.74, 3.65, 33.6], [3.52, 1.74, 33.27], [1.73, 9.0, 33.12], [3.52, 5.72, 33.02], [1.73, 3.61, 30.69], [3.52, 0.26, 30.6], [1.74, 7.45, 30.25], [3.52, 5.61, 29.95], [3.5, 2.29, 29.05], [1.74, 9.98, 28.9], [1.74, 6.49, 27.83], [3.52, 4.62, 27.54], [1.72, 1.63, 27.33], [3.53, 8.66, 27.39]], "largest_force_eV_per_A": 0.045}, "run_times": ["structure search with the learned potential PET-MAD and D3 (86 atoms): 256 s on 16 vCPUs (AMD EPYC).", "r²SCAN+rVV10 potentials and edges of a bulk crystal in our DFT code (6 atoms): 4 s on 16 vCPUs (AMD EPYC).", "HSE06 band edges of a bulk crystal in our DFT code (6 atoms): 7 s on 16 vCPUs (AMD EPYC).", "r²SCAN+rVV10 relaxation of a slab in our DFT code, 3 runs (20 to 86 atoms): 32 to 426 s each on 16 vCPUs (AMD EPYC).", "r²SCAN+rVV10 single point of a slab in our DFT code, 3 runs (20 to 86 atoms): 25 to 185 s each on 16 vCPUs (AMD EPYC)."]}